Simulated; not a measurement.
{"material": "amorphous Si₁₇Ge₁₀Se₇₃", "family": "chalcogenide glasses", "design": {"Ge": 10, "As": 0, "Sb": 0, "Si": 17, "Ga": 0, "chalcogens": {"Se": 100}}, "nominal_atomic_percent": {"Si": 17, "Ge": 10, "Se": 73.0}, "method": "One small cell of this glass, which a learned potential quenched from the melt. r²SCAN-D3 in the DFT code relaxed the atoms without spin, in a cell whose volume the potential had set, and HSE06 was run on the result. A gap lies between a cell's highest filled and lowest empty levels at Γ. The gap without tail states leaves about four orbitals per hundred atoms out of each band. The formation energy is from the elements' crystals, with no correction. The quench is many orders of magnitude faster than any real melt's, and the glass has no hydrogen or pores, so a deposited film may be denser or lighter. This composition may crystallise or unmix when it is really melted. In tests r²SCAN-D3 lowered the potential's resting cells by 20 to 75 meV/atom, so the potential's structures are approximate.", "check_against_measurements": "None of these values has been checked against measurements.", "atoms_in_the_cell": {"Ge": 8, "Se": 59, "Si": 14}, "shows_crystalline_order": false, "formation_energy_ev_per_atom": -0.235, "r2scan_gap_ev": 0.845, "r2scan_gap_without_tail_states_ev": 1.648, "hse06_gap_ev": 1.418, "hse06_gap_without_tail_states_ev": 2.216, "relaxation": {"converged": true, "steps": 42, "energy_change_ev": -3.009, "largest_force_left_ev_per_angstrom": 0.038}, "structure_from_the_learned_potential": {"cubic_cell_side_angstrom": 13.978, "positions_angstrom": {"Ge": [[9.976, 2.283, 12.89], [6.008, 7.151, 2.363], [6.855, 2.035, 8.267], [11.478, 2.556, 5.399], [11.481, 7.979, 7.673], [12.146, 13.786, 11.693], [6.753, 12.602, 2.981], [8.941, 13.39, 0.872]], "Se": [[10.482, 11.911, 9.204], [4.373, 12.745, 2.889], [9.753, 7.521, 0.274], [13.877, 4.763, 12.198], [11.196, 12.691, 1.334], [1.714, 11.704, 5.171], [0.63, 10.076, 8.656], [9.16, 2.651, 4.953], [8.938, 4.847, 2.357], [7.848, 8.107, 3.554], [6.06, 11.866, 11.626], [1.686, 6.193, 4.781], [9.431, 12.858, 5.345], [7.682, 11.387, 1.165], [1.711, 4.353, 1.57], [5.557, 1.199, 10.044], [6.948, 8.267, 10.87], [2.684, 7.997, 1.624], [11.953, 3.226, 7.616], [11.065, 8.132, 10.024], [9.015, 1.082, 8.383], [2.746, 1.557, 7.57], [9.948, 6.412, 6.784], [10.645, 9.662, 4.499], [6.267, 6.381, 0.114], [3.988, 12.269, 5.169], [11.48, 2.148, 11.098], [8.671, 4.279, 12.431], [11.506, 7.67, 3.541], [2.336, 11.907, 11.888], [4.883, 5.35, 3.437], [3.477, 3.057, 5.897], [1.689, 9.339, 5.215], [6.249, 1.032, 6.185], [6.922, 4.351, 8.347], [3.894, 11.981, 8.484], [3.218, 5.879, 12.481], [0.396, 7.6, 0.531], [2.373, 2.342, 11.186], [9.399, 10.551, 12.301], [8.588, 0.339, 12.688], [4.384, 4.654, 9.019], [11.049, 2.493, 1.046], [1.402, 3.851, 5.12], [8.322, 11.011, 8.713], [1.989, 5.336, 8.995], [13.451, 6.666, 7.407], [13.881, 0.475, 13.385], [11.915, 9.983, 6.45], [3.876, 8.959, 10.29], [7.786, 0.715, 2.489], [3.484, 8.727, 6.603], [12.251, 4.534, 4.359], [13.753, 1.089, 2.908], [12.961, 10.62, 11.972], [4.702, 9.085, 2.574], [7.381, 11.659, 5.082], [12.317, 0.458, 4.685], [13.696, 13.501, 9.737]], "Si": [[9.546, 7.048, 2.49], [2.78, 5.987, 2.774], [7.634, 10.324, 10.821], [4.118, 11.197, 10.62], [0.512, 11.525, 10.472], [8.439, 5.652, 0.27], [3.785, 2.473, 9.412], [11.904, 5.248, 6.532], [1.305, 5.704, 13.73], [2.903, 9.919, 8.453], [8.521, 0.829, 6.174], [11.043, 10.307, 10.72], [12.393, 0.647, 1.088], [1.909, 4.58, 11.134]]}}, "structure_relaxed_by_dft": {"cubic_cell_side_angstrom": 13.978, "positions_angstrom": {"Ge": [[10.52, 2.215, 12.788], [6.191, 6.978, 1.184], [6.698, 2.395, 8.24], [11.696, 2.814, 5.392], [11.209, 8.164, 7.447], [12.264, 13.453, 12.099], [6.817, 12.638, 3.019], [8.984, 13.641, 1.037]], "Se": [[10.781, 11.944, 9.473], [4.51, 12.132, 2.966], [10.492, 7.291, 13.808], [13.739, 4.84, 12.728], [11.12, 12.884, 1.739], [1.895, 12.213, 5.592], [0.76, 9.076, 9.613], [9.404, 2.956, 4.887], [9.023, 4.959, 1.876], [7.697, 8.298, 2.459], [5.797, 11.742, 12.044], [2.805, 5.562, 5.11], [9.424, 13.292, 5.356], [7.869, 11.54, 1.206], [1.759, 4.234, 1.767], [5.329, 1.303, 9.831], [6.406, 9.25, 9.287], [2.743, 7.918, 2.281], [12.188, 3.616, 7.573], [10.534, 8.083, 9.74], [8.923, 1.566, 8.424], [1.932, 1.613, 8.2], [9.889, 6.451, 6.523], [9.9, 9.704, 4.431], [6.888, 6.289, 13.028], [4.143, 12.357, 5.341], [12.01, 1.757, 11.08], [9.467, 4.18, 11.925], [11.295, 8.207, 3.136], [2.178, 11.058, 12.54], [5.441, 5.211, 2.578], [2.8, 1.863, 6.039], [1.341, 9.839, 5.688], [6.306, 1.555, 5.994], [6.544, 4.658, 8.554], [3.329, 11.894, 9.029], [3.125, 5.896, 12.533], [0.797, 7.673, 0.986], [2.311, 2.408, 11.495], [8.985, 10.122, 12.232], [8.829, 0.508, 12.826], [3.994, 4.781, 8.884], [11.383, 2.551, 0.999], [1.479, 3.587, 5.188], [8.428, 11.624, 8.88], [1.3, 5.247, 9.259], [13.338, 7.196, 6.968], [0.157, 0.089, 13.756], [11.137, 10.265, 6.297], [4.283, 8.724, 10.349], [7.532, 0.862, 2.519], [3.195, 8.861, 6.716], [12.45, 4.728, 4.199], [13.969, 1.016, 3.063], [12.604, 9.996, 12.315], [4.467, 8.595, 0.781], [7.513, 11.955, 5.229], [12.729, 0.704, 5.021], [13.724, 12.755, 10.08]], "Si": [[9.641, 7.204, 1.941], [3.225, 5.534, 2.877], [7.421, 10.74, 10.709], [3.89, 11.016, 11.057], [0.355, 10.839, 11.045], [8.998, 5.559, 13.64], [3.492, 2.63, 9.546], [11.981, 5.503, 6.32], [1.427, 5.661, 13.976], [2.753, 9.704, 8.765], [8.54, 1.293, 6.187], [10.827, 10.072, 10.81], [12.574, 0.602, 1.274], [1.6, 4.59, 11.315]]}}, "run_times": ["a learned potential's quench at 0.5 K/ps in LAMMPS, 4 melts to a run, 4 runs (400 atoms): 4,267 to 4,339 s each on 4 vCPUs (AMD EPYC).", "a learned potential's quench of 6 small cells in LAMMPS (81 atoms): 196 s on 4 vCPUs (AMD EPYC).", "r²SCAN-D3 relaxation, 6 runs (78 to 81 atoms): 252 to 1,234 s each on 16 vCPUs (AMD EPYC, Intel Xeon).", "r²SCAN-D3 single point, 6 runs (78 to 81 atoms): 9 to 31 s each on 16 vCPUs (AMD EPYC, Intel Xeon).", "HSE06 single point, 6 runs (78 to 81 atoms): 28 to 78 s each on 16 vCPUs (AMD EPYC, Intel Xeon)."]}